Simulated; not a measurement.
{"subject": "a clean grain boundary", "material": "WC (WC type)", "boundary": "(40-41) twin boundary", "method": "Plane-wave PAW DFT in our DFT code, at 0 K, without vibrations or spin–orbit coupling. The cell is a periodic bicrystal of 80 atoms, with two equivalent boundaries about 12 Å apart. r²SCAN relaxed its atoms (to 0.01 eV/Å, from a shaken start in place of the program's test for saddles) and its third vector, with the other two held at r²SCAN's bulk lattice. The boundary's energy is the bicrystal's excess over the perfect crystal, on the same k-points in the plane. The work of separation is the energy to part one boundary into two faces in the same repeat, so it has no plastic work and no larger reconstruction. The faces are as the cut leaves them, and may keep part of the boundary. r²SCAN relaxed the faces on a coarser mesh, and their energy is on the bicrystal's. The values in PBEsol and RPBE are single points on r²SCAN's structures, scaled evenly to each method's own bulk volume. The bicrystal's mesh has 102 k-points, a Gaussian smearing of 0.15 eV is extrapolated to none, and the smooth cutoff's middle is 450 eV in r²SCAN, 450 eV in PBEsol and 450 eV in RPBE. The search for lower electronic states was on for these energies.", "search": "Potentials only proposed the structures. 3,142 trials, many with annealing, varied the grains' slide and the boundary's number of atoms, in repeats of up to 2 coincidence cells, at the crystal's own composition. Most ran on the learned potential NEP89, and the learned potential PET-MAD ranked the best. The first two searches, which were independent, ended on the same energy. r²SCAN relaxed 4 candidates, and this is the lowest that ended soundly, or the simplest within 0.003 J/m² plus 0.7% of it. The cut is the weakest that the potential found among 74 flat and wavy ones, with the two weakest compared in r²SCAN.", "lab_check": "Our energies of conducting compounds' boundaries have no lab check, as we found no usable measurement.", "our_tests": "These are of samples from all our crystals. Of 62 boundaries searched again, about three times as long and from other seeds, 4 fell by 3 to 5% in energy and no other by over 1%. In 30, grains 1.7 times as thick changed the energy by 1.3% on average (at most 6.5%), and the excess volume by 0.03 Å (10% of its mean). Relaxing 13 again, with no symmetry and the program's own tolerances and test for saddles, left 12 within 0.5%, while one grain of the other transformed. On six, VASP's r²SCAN was within 3% of our DFT code's in the work of separation, and in the energy within 4%, or 0.003 J/m² for a twin of 0.02.", "doubts": ["Its work of separation is an upper bound, as a larger repeat or a further search may find a weaker cut.", "Some of these results are doubtful; see the notes after them."], "geometry": {"relation": "The upper grain is the lower one turned by 180° about the boundary's normal.", "disorientation_deg": 25, "lower_grain's_directions": {"x": "[1-210]", "y": "[10-1-8]"}, "r²SCAN_lattice_constants_A": [2.913, 2.913, 2.836], "in_series": ["twins by 180° on planes through [1-210], at 155° (twice the plane's angle to (0001))", "twins by 180° about the boundary's normal"]}, "boundary_energy_J_m2": {"r²SCAN": 3.264, "PBEsol": 3.291, "RPBE": 3.01}, "work_of_separation_J_m2": {"r²SCAN": 4.74, "PBEsol": 4.95, "RPBE": 3.96}, "agreement": "The methods agree on the sign of the boundary's energy, and span 9% of r²SCAN's value. The methods agree on the sign of the work of separation, and span 21% of r²SCAN's value.", "r²SCAN_plain_faces": {"about": "r²SCAN relaxed the perfect crystal's slab, 14 Å thick or more and in its smallest repeat, at the flat cut on this plane that the potential found weakest. Where the grains' planes differ, it's the mean of their two slabs. The work to those faces is the work of that cleaving less the boundary's energy.", "work_of_cleaving_the_perfect_crystal_J_m2": 8.01, "work_of_separation_to_those_faces_J_m2": 4.74}, "r²SCAN_form": {"about": "A bond joins unlike atoms within 2.75 Å, so any between like atoms go uncounted. An atom is disturbed if its nearest shells, of twelve or more atoms, lie, as a root mean square, over a tenth of the shortest bond from their places in either grain. A hole's radius is the distance from its middle to the nearest nucleus. Counts are for one boundary.", "excess_volume_A3_per_A2": 0.15, "repeat_in_coincidence_cells": 1, "repeat's_area_A2": 33.8, "the_boundary's_plane_is": "no mirror or glide plane", "disturbed_atoms_per_nm2": 44.3, "net_bonds_missing_per_nm2": 14.8, "bonds_cut_in_separation_per_nm2": 17.7, "shortest_distances_A": {"bicrystal": {"C–C": 1.43, "C–W": 2.03, "W–W": 2.54}, "bulk": {"C–C": 2.84, "C–W": 2.2, "W–W": 2.84}}, "roomiest_hole's_radius_A": {"bicrystal": 2.04, "bulk": 1.82}}, "r²SCAN_sites": {"about": "The 12 most disturbed of the boundary's unlike sites, and then the bulk's.", "columns": ["element", "height_over_the_boundary_A", "in_each_repeat", "bonds", "shortest_bond_A", "mean_bond_A", "voronoi_volume_A3", "bader_charge_e"], "rows": [["C", 0.26, 1, 6, 2.13, 2.26, 10.8, -1.4], ["C", -0.14, 1, 3, 2.12, 2.13, 10.6, -0.9], ["C", 1.02, 1, 5, 2.03, 2.13, 10.2, -1.41], ["W", -0.39, 1, 5, 2.13, 2.15, 11.3, 1.22], ["W", -0.85, 1, 5, 2.03, 2.21, 12.0, 1.29], ["W", 2.15, 1, 7, 2.22, 2.28, 10.5, 1.62], ["W", 1.82, 1, 5, 2.15, 2.16, 10.9, 1.31], ["W", -1.74, 1, 4, 2.08, 2.12, 11.5, 1.14], ["C", -1.56, 1, 5, 2.21, 2.24, 9.2, -1.06], ["C", -1.01, 1, 6, 2.14, 2.23, 10.9, -1.51], ["W", 0.5, 1, 5, 2.14, 2.2, 11.2, 1.13], ["C", 2.81, 1, 6, 2.17, 2.2, 10.5, -1.49], ["W", "bulk", null, 6, 2.2, 2.2, 10.4, 1.49], ["C", "bulk", null, 6, 2.2, 2.2, 10.4, -1.49]]}, "r²SCAN_other_forms": [{"repeat_in_coincidence_cells": 1, "boundary_energy_J_m2": 3.358, "excess_volume_A3_per_A2": 0.19}, {"repeat_in_coincidence_cells": 1, "boundary_energy_J_m2": 3.762, "excess_volume_A3_per_A2": 0.26}], "r²SCAN_structure": {"about": "The relaxed bicrystal, in Cartesian Å. One boundary lies at z = 12.46, and the other at about 0.", "cell": [[2.913, 0.0, 0.0], [-1.456, 11.62, 0.0], [0.0, 0.0, 24.919]], "atoms": ["C 1.46 9.85 0.26", "W 1.46 6.27 0.50", "C 0.00 7.75 1.02", "W 1.46 3.54 1.03", "C 0.00 5.07 1.60", "W 1.46 0.90 1.82", "W 0.00 9.71 2.15", "C 0.00 2.43 2.24", "C 1.46 11.25 2.81", "W 0.00 6.91 2.90", "C 1.46 8.51 3.37", "W 0.00 4.15 3.54", "C 1.46 5.72 4.04", "W 0.00 1.39 4.21", "C 1.46 2.95 4.69", "W 1.46 10.23 4.74", "C 1.46 0.16 5.30", "W 1.46 7.48 5.36", "C 0.00 9.04 5.88", "W 1.46 4.70 5.98", "C 0.00 6.29 6.48", "W 1.46 1.93 6.63", "C 0.00 3.49 7.11", "W 0.00 10.78 7.25", "C 0.00 0.71 7.75", "W 0.00 8.03 7.85", "W 0.00 5.24 8.39", "C 1.46 9.56 8.42", "C 1.46 6.85 8.91", "W 0.00 2.49 9.07", "C 1.46 4.01 9.58", "W 1.46 11.34 9.70", "C 1.46 1.30 10.16", "W 1.46 8.49 10.41", "W 1.46 5.75 10.72", "C 0.00 10.07 10.90", "C 0.00 7.14 11.45", "W 1.46 3.07 11.61", "W 1.46 0.35 12.07", "C 0.00 9.85 12.32", "C 0.00 1.77 12.72", "W 0.00 5.35 12.96", "C 1.46 3.87 13.48", "W 0.00 8.08 13.49", "C 1.46 6.55 14.06", "W 0.00 10.72 14.28", "W 1.46 1.91 14.61", "C 1.46 9.19 14.70", "C 0.00 0.37 15.27", "W 1.46 4.71 15.36", "C 0.00 3.10 15.83", "W 1.46 7.47 16.00", "C 0.00 5.90 16.50", "W 1.46 10.23 16.67", "C 0.00 8.67 17.15", "W 0.00 1.39 17.20", "C 0.00 11.46 17.76", "W 0.00 4.14 17.82", "C 1.46 2.58 18.34", "W 0.00 6.92 18.44", "C 1.46 5.33 18.94", "W 0.00 9.69 19.09", "C 1.46 8.13 19.57", "W 1.46 0.84 19.71", "C 1.46 10.91 20.21", "W 1.46 3.59 20.31", "W 1.46 6.38 20.85", "C 0.00 2.06 20.88", "C 0.00 4.77 21.37", "W 1.46 9.13 21.53", "C 0.00 7.61 22.04", "W 0.00 0.28 22.16", "C 0.00 10.32 22.62", "W 0.00 3.13 22.86", "W 0.00 5.87 23.18", "C 1.46 1.55 23.36", "C 1.46 4.48 23.91", "W 0.00 8.55 24.07", "W 0.00 11.27 24.53", "C 1.46 1.77 24.78"]}, "notes_on_the_results": {"doubts": ["Few or none of the search's random starts led straight to this form, so a lower one may well exist.", "In r²SCAN the cleaved cell is spin-polarised."]}, "run_times": ["search for the boundary's low forms, on the learned potential NEP89 (in LAMMPS) and the learned potential PET-MAD, 4 runs: 782 to 1,330 s each on 16 vCPUs (AMD EPYC, Intel Xeon).", "r²SCAN relaxation of the bulk, in our DFT code (2 atoms): 23 s on 16 vCPUs (AMD EPYC).", "r²SCAN relaxation of one form of the boundary, with single points of it and of the perfect crystal, in our DFT code, 3 runs (76 to 80 atoms): 444 to 677 s each on 16 vCPUs (AMD EPYC 9755, Intel Xeon).", "r²SCAN relaxation of one form of the boundary, with single points of it and of the perfect crystal, in our DFT code (164 atoms): 561 s on 32 vCPUs (AMD EPYC).", "r²SCAN single points of the bicrystal and the perfect crystal, in our DFT code (40 atoms): 1,190 s on 16 vCPUs (Intel Xeon).", "search for the weakest cut, on the learned potential PET-MAD (80 atoms): 103 s on 16 vCPUs (AMD EPYC).", "r²SCAN relaxation and single point of the cleaved cell, in our DFT code, 2 runs (80 atoms): 8,539 to 8,696 s each on 16 vCPUs (Intel Xeon).", "PBEsol relaxation of the bulk, in our DFT code (2 atoms): 26 s on 16 vCPUs (AMD EPYC).", "PBEsol single points of the bicrystal and the perfect crystal, in our DFT code (80 atoms): 29 s on one H100.", "PBEsol single point of the cleaved cell, in our DFT code (80 atoms): 31 s on one H100.", "RPBE relaxation of the bulk, in our DFT code (2 atoms): 22 s on 16 vCPUs (AMD EPYC).", "RPBE single points of the bicrystal and the perfect crystal, in our DFT code (80 atoms): 36 s on one H100.", "RPBE single point of the cleaved cell, in our DFT code (80 atoms): 49 s on one H100.", "r²SCAN single points of the bicrystal and the perfect crystal, in our DFT code, 2 runs (76 to 80 atoms): 51 to 52 s each on one H100.", "search for the perfect crystal's weakest flat cut, on the learned potential PET-MAD (46 atoms): 32 s on 8 vCPUs (AMD EPYC).", "r²SCAN relaxation and single point of the cleaved cell, in our DFT code (46 atoms): 92 s on one H100."]}